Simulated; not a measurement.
{"material": "amorphous As₃₃Si₁₆Ge₅Te₄₆", "family": "chalcogenide glasses", "design": {"Ge": 5, "As": 33, "Sb": 0, "Si": 16, "Ga": 0, "chalcogens": {"Te": 100}}, "nominal_atomic_percent": {"As": 33, "Si": 16, "Ge": 5, "Te": 46.0}, "method": "One small cell of this glass, which a learned potential quenched from the melt. r²SCAN-D3 in the DFT code relaxed the atoms without spin, in a cell whose volume the potential had set, and HSE06 was run on the result. A gap lies between a cell's highest filled and lowest empty levels at Γ. The gap without tail states leaves about four orbitals per hundred atoms out of each band. The formation energy is from the elements' crystals, with no correction. The quench is many orders of magnitude faster than any real melt's, and the glass has no hydrogen or pores, so a deposited film may be denser or lighter. This composition may crystallise or unmix when it is really melted. In tests r²SCAN-D3 lowered the potential's resting cells by 20 to 75 meV/atom, so the potential's structures are approximate.", "check_against_measurements": "None of these values has been checked against measurements.", "atoms_in_the_cell": {"As": 26, "Ge": 4, "Si": 13, "Te": 37}, "shows_crystalline_order": false, "formation_energy_ev_per_atom": 0.072, "r2scan_gap_ev": 0.334, "r2scan_gap_without_tail_states_ev": 1.184, "hse06_gap_ev": 0.572, "hse06_gap_without_tail_states_ev": 1.558, "relaxation": {"converged": true, "steps": 17, "energy_change_ev": -2.382, "largest_force_left_ev_per_angstrom": 0.068}, "structure_from_the_learned_potential": {"cubic_cell_side_angstrom": 13.693, "positions_angstrom": {"As": [[2.917, 11.57, 3.542], [8.447, 8.184, 1.823], [7.711, 2.074, 6.747], [12.316, 4.74, 5.308], [6.68, 6.754, 12.015], [1.829, 2.775, 5.772], [9.411, 1.761, 4.932], [4.368, 5.302, 7.11], [11.253, 0.977, 11.127], [1.187, 5.74, 10.609], [2.114, 0.531, 6.919], [6.579, 5.991, 8.049], [12.778, 4.363, 11.017], [7.676, 4.999, 6.069], [8.135, 7.303, 5.269], [1.429, 3.987, 7.98], [8.657, 4.496, 0.405], [3.195, 8.755, 11.87], [7.3, 4.415, 2.499], [4.745, 7.299, 3.462], [13.119, 12.074, 1.147], [0.85, 7.818, 11.938], [5.675, 1.752, 5.298], [6.458, 8.22, 6.864], [11.326, 10.475, 1.803], [6.893, 4.251, 12.326]], "Ge": [[13.086, 2.359, 5.566], [10.566, 6.973, 2.694], [1.658, 10.949, 1.483], [8.859, 1.409, 10.56]], "Si": [[11.66, 10.515, 4.185], [7.074, 6.809, 3.185], [2.223, 1.906, 8.854], [5.474, 4.167, 5.343], [4.196, 4.999, 3.54], [4.476, 0.665, 7.056], [8.495, 6.82, 13.593], [4.475, 7.362, 5.853], [0.631, 2.884, 12.074], [12.871, 3.62, 8.716], [8.925, 12.326, 13.19], [10.79, 12.401, 11.737], [2.379, 9.16, 8.583]], "Te": [[3.936, 0.578, 0.551], [12.016, 8.078, 4.638], [11.688, 11.166, 7.853], [12.541, 0.565, 3.765], [8.261, 0.036, 8.39], [12.969, 11.295, 12.348], [11.193, 5.183, 7.638], [10.233, 4.463, 3.723], [8.59, 4.007, 10.304], [6.731, 12.049, 4.679], [1.206, 0.754, 10.851], [9.859, 11.399, 5.747], [13.564, 2.328, 0.7], [2.945, 11.551, 9.163], [9.796, 10.816, 9.975], [8.062, 1.436, 2.78], [10.634, 7.455, 12.403], [9.317, 12.177, 2.003], [13.666, 11.939, 4.889], [4.926, 3.864, 1.43], [7.776, 10.295, 12.318], [1.72, 4.993, 3.747], [2.671, 4.336, 12.285], [4.738, 1.998, 9.2], [5.336, 10.85, 2.665], [7.441, 0.641, 12.648], [3.966, 7.538, 9.673], [5.038, 11.866, 7.093], [10.991, 1.662, 13.669], [0.064, 8.707, 9.543], [2.368, 8.753, 6.091], [12.164, 6.356, 0.689], [1.565, 8.428, 1.52], [2.913, 0.467, 3.099], [3.16, 11.833, 13.202], [12.181, 1.363, 7.823], [4.672, 7.367, 13.606]]}}, "structure_relaxed_by_dft": {"cubic_cell_side_angstrom": 13.693, "positions_angstrom": {"As": [[3.042, 11.809, 3.229], [8.467, 8.158, 2.031], [7.68, 1.694, 6.867], [12.284, 4.892, 5.363], [6.613, 6.744, 12.138], [1.64, 2.754, 5.743], [9.245, 0.863, 5.207], [4.398, 5.636, 7.519], [10.978, 0.814, 10.933], [1.424, 5.803, 10.496], [2.115, 0.059, 7.174], [6.724, 6.224, 8.287], [12.964, 4.534, 10.942], [7.725, 4.788, 6.441], [8.296, 6.969, 5.451], [1.558, 3.831, 7.973], [8.658, 4.534, 0.462], [2.988, 8.87, 12.177], [7.396, 4.318, 2.593], [4.851, 7.2, 3.617], [13.144, 12.147, 1.037], [0.753, 7.839, 11.745], [5.502, 1.839, 5.612], [6.79, 8.341, 6.89], [11.554, 10.347, 1.695], [6.788, 4.222, 12.523]], "Ge": [[12.877, 2.441, 5.591], [10.722, 7.1, 2.631], [1.75, 11.127, 1.209], [8.579, 1.258, 10.7]], "Si": [[11.735, 10.609, 4.08], [7.181, 6.657, 3.378], [2.16, 1.698, 8.927], [5.423, 4.222, 5.892], [4.338, 4.902, 3.913], [4.434, 0.574, 7.251], [8.402, 6.882, 0.018], [4.748, 7.485, 6.003], [0.689, 2.934, 11.983], [12.95, 3.717, 8.694], [8.756, 12.059, 13.032], [10.613, 12.259, 11.611], [2.436, 9.387, 8.372]], "Te": [[3.332, 0.811, 0.014], [12.21, 8.201, 4.644], [11.798, 11.245, 7.846], [12.38, 0.732, 3.649], [7.889, 13.477, 8.631], [12.843, 11.25, 12.257], [11.395, 5.462, 7.744], [10.404, 4.625, 3.614], [8.284, 3.833, 10.392], [6.853, 11.981, 4.199], [0.852, 0.734, 10.805], [9.952, 11.574, 5.802], [13.499, 2.09, 0.473], [3.045, 11.846, 8.897], [9.711, 10.64, 9.815], [7.637, 0.882, 3.181], [10.433, 7.717, 12.44], [9.624, 12.127, 1.707], [0.013, 12.163, 4.568], [4.957, 3.818, 1.732], [7.521, 10.128, 12.085], [1.84, 4.91, 4.247], [2.772, 4.311, 12.244], [4.624, 1.566, 9.586], [5.344, 10.853, 2.229], [7.357, 0.523, 12.914], [4.299, 8.496, 9.783], [5.108, 11.865, 6.665], [10.885, 2.025, 13.294], [0.177, 8.805, 9.303], [2.583, 8.851, 5.914], [11.96, 6.253, 0.485], [1.706, 8.576, 1.309], [3.592, 0.625, 2.797], [3.276, 11.832, 12.897], [12.037, 1.496, 7.856], [4.53, 7.346, 13.668]]}}, "run_times": ["a learned potential's quench at 0.5 K/ps in LAMMPS, 4 melts to a run, 4 runs (400 atoms): 4,919 to 5,106 s each on 4 vCPUs (AMD EPYC).", "a learned potential's quench of 6 small cells in LAMMPS (80 atoms): 270 s on 4 vCPUs (Intel Xeon).", "r²SCAN-D3 relaxation, 6 runs (78 to 80 atoms): 115 to 344 s each on 16 vCPUs (AMD EPYC, Intel Xeon).", "r²SCAN-D3 single point, 6 runs (78 to 80 atoms): 9 to 27 s each on 16 vCPUs (AMD EPYC, Intel Xeon).", "HSE06 single point, 6 runs (78 to 80 atoms): 26 to 107 s each on 16 vCPUs (AMD EPYC, Intel Xeon)."]}